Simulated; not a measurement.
{"material": "Pm-3m ScAl₃(100) on R-3m NaRhO₂(10-14)", "family": "metals on semiconductors and insulators", "design": {"substrate": "NaRhO2", "film": "ScAl3", "fit": 1}, "method": "One abrupt interface between two stoichiometric slabs in vacuum, at 0 K, with the film strained to the substrate. Indices are on the axes of each space group's standard setting. Each crystal was relaxed beforehand in r²SCAN+rVV10 in VASP. The learned potential PET-MAD ranked its faces and endings, and with D3 chose the arrangement, and but for magnetic metals and some other magnets set the film's thinning and inner displacements and each slab's far face, which DFT holds as they are. r²SCAN+rVV10 in our DFT code (PAW, 480 eV, dipole correction) relaxed up to 6 Å on each side of the interface, and the same atoms of each slab alone, for up to three pairs of endings. The values are those of the pair with the highest work of separation less the cost of its two cuts, which is the potential's less what the bare slabs gain in DFT. Band edges are those of the unstrained bulk crystals in HSE06, plus any spin–orbit shift from r²SCAN in VASP, lined up by the atoms' potentials in each slab's middle, and followed to the interface along any field there.", "check_against_measurements": {"summary": "The barriers were compared with published measurements on 249 pairs, whatever face was measured and with a pair's two barriers related by its measured gap, and were 0.45 eV off for electrons and 0.53 for holes (root mean square), with the largest misses on wide gaps. Their differences between two substrates under one metal beat predicting none, though for electrons only narrowly without the gaps of over 5 eV, but those between two metals on one substrate didn't: they were 0.44 eV off against 0.38, though 70% of those measured at 0.2 eV or more had the right sign. The works were compared with those of 62 pairs, mostly from liquid drops on ceramics or glass and then raised by 28% (the median by which the solid metals' calculated surface energies exceed their liquids' measured surface tensions), and were 0.76 J/m² too high on average, most of all on nitrides, SiC and diamond, and their differences were worse than predicting none (1.04 against 0.54 J/m²). The dipole is unchecked. Where two metals' barriers were calculated to differ by 0.65 eV or more, the measured difference was typically a third of that, so a ranking of metals is the calculation's, and may not hold in real contacts. The 25 electron barriers that were calculated at 0.6 eV or less, with 1.5 eV or more for holes, were 0.5 eV too low on average. About a fifth of the library was added after this comparison: most of its magnets, ordered alloys and semimetals, every crystal of over 24 atoms, and those with Pr, Nd or a noble gas. Eleven electron barriers with those metals, seven of them Cr's, were then 0.77 eV off, or 0.43 without Cr on BN, which was 2.2 eV too low. Three more were stopped unfinished.", "properties": {"electron barrier": {"bar": "missed, with an error in a change of substrate of 0.63 eV, against a bar of 0.40 and 1.31 for predicting no change", "least_change_taken_as_resolved": "0.65 eV"}, "hole barrier": {"bar": "missed, with an error in a change of substrate of 0.80 eV, against a bar of 0.40 and 1.71 for predicting no change", "least_change_taken_as_resolved": "0.8 eV"}}, "failed": {"a barrier's change between two metals on one substrate": "an error of 0.44 eV, against a bar of 0.40 and 0.38 for predicting no change", "work of separation": "an error in a change of 1.04 J/m², against a bar of 0.45 and 0.54 for predicting no change"}}, "known_limit": "Against measurements of liquid metals on crystals with a gap, this method's works of separation did worse than predicting no change. They are those of ideal, clean faces, and can be many times the measured ones, above all on diamond, SiC and nitrides. Our DFT code often warns that a k-mesh, which is shifted off Γ, lacks the crystal's symmetry. For 107 bulk crystals with that warning, the HSE06 gaps were within 0.1 eV of VASP's. Its effect on the slabs is untested.", "warnings": ["Nothing tests how far the two crystals would react in time, or whether this interface could be grown. Other faces, endings or oxygen contents can give very different values."], "substrate": {"formula": "NaRhO2", "space_group": "R-3m", "lattice_lengths_A": [3.111, 3.111, 15.156], "face": "(10-14)", "cells_in_the_ending": 1, "outer_planes_before_relaxing": "NaRhO₂, NaRhO₂ at 2.3 Å", "on_the_relaxed_bare_face": "each element's outermost atom lies at a depth of 0.0 Å for Na, 0.0 Å for O and 0.2 Å for Rh", "hse06_gap_eV": 3.25, "r2scan_rvv10_gap_without_spin_orbit_coupling_eV": 1.73, "spin_orbit_coupling_included": true, "bare_ionisation_energy_eV": 5.02, "bare_electron_affinity_eV": 1.77}, "film": {"formula": "ScAl3", "space_group": "Pm-3m", "lattice_lengths_A": [4.079, 4.079, 4.079], "face": "(100)", "cells_in_the_ending": 1, "outer_planes_before_relaxing": "ScAl, Al₂ at 2.0 Å", "on_the_relaxed_bare_face": "each element's outermost atom lies at a depth of 0.0 Å for Sc and 0.1 Å for Al", "note": "The lattice lengths are the unstrained crystal's, and the bare levels the strained film's.", "bare_work_function_eV": 3.63}, "fit": "5 cells of ScAl₃(100) on 4 of NaRhO₂(10-14), with [02-1] along [4-40-1], in 77.1 Å² and 204 atoms; the film is strained by −3.5% and −3.9% in the plane and +2.4% along its normal", "values": {"electron_barrier_eV": 1.5, "hole_barrier_eV": 1.75, "work_of_separation_J_per_m2": 2.48, "shortest_distance_across_A": 1.85, "interface_dipole_eV": 0.35}, "standard_errors": {}, "definitions": {"electron_barrier_eV": "The substrate's conduction edge less the Fermi level.", "hole_barrier_eV": "The Fermi level less the substrate's valence edge.", "work_of_separation_J_per_m2": "The energy to part the interface into two relaxed slabs, with the film still strained.", "shortest_distance_across_A": "The shortest distance between an atom of the substrate and one of the film.", "interface_dipole_eV": "How far joining raises the film's levels against the substrate's, from where a common vacuum level puts them."}, "search": ["the learned potential PET-MAD, with D3's dispersion, relaxed 32 placings of 2 pairs of endings, and has a work of separation of 2.46 J/m² for this one", "NaRhO₂ ends, before relaxing and in one cell of its face, in NaRhO₂, NaRhO₂ at 2.3 Å", "ScAl₃ ends, before relaxing and in one cell of its face, in ScAl, Al₂ at 2.0 Å"], "other_endings": ["in the same DFT with ScAl₃ ending in Al₂, ScAl at 2.0 Å, which ranks 0.13 J/m² behind: electron barrier 2.11 eV, hole barrier 1.13 eV, dipole +0.41 eV and work of separation 2.37 J/m², with a bare work function of 4.29 eV for ScAl₃ and Al–O nearest across (its joined cell's furthest atom, of O, moved 0.44 Å; less sure, for a field in a slab)"], "bonding": "shortest distance across 1.85 Å (Al–O, the film's atom first); contacts within 1.17 times their covalent radii and 0.7 Å of both atoms' shortest: Al–O 2.6 per nm² at 1.85–1.89 Å, Sc–O 7.8 per nm² at 2.01–2.33 Å, Sc–Rh 3.9 per nm² at 2.34–2.67 Å, Al–Rh 3.9 per nm² at 2.48–2.62 Å, Sc–Na 2.6 per nm² at 2.67–2.96 Å, Al–Na 2.6 per nm² at 2.95–3.25 Å", "structure": {"cell_A": [[6.222, 6.199, 0.0], [-6.222, 6.199, 0.0], [0.0, 0.0, 44.8]], "symbols": "O Na Rh O O Na Rh O O Na Rh O O Na Rh O O Na Rh O O Na Rh O O Na Rh O O Na Rh O O Na Rh O O Na Rh O O Na Rh O O Na Rh O O Na Rh O O Na Rh O O Na Rh O O Na Rh O O Na Rh O O Na Rh O O Na Rh O O Na Rh O O Na Rh O O Na Rh O O Na Rh O O Na Rh O O Na Rh O O Na Rh O O Na Rh O O Na Rh O O Na Rh O O Na Rh O O Na Rh O O Na Rh O O Na Rh O O Na Rh O O Na Rh O O Na Rh O Al Al Sc Al Al Al Sc Al Al Al Sc Al Al Al Sc Al Al Al Sc Al Al Al Sc Al Al Al Sc Al Al Al Sc Al Al Al Sc Al Al Al Sc Al Al Al Sc Al Al Al Sc Al Al Al Sc Al Al Al Sc Al Al Al Sc Al", "substrate_atoms": 144, "positions_from_the_learned_potential_A": [[-1.56, 7.88, 7.16], [3.11, 6.12, 7.12], [-3.12, 9.18, 7.28], [-1.56, 10.56, 7.37], [3.11, 3.2, 9.27], [-1.56, 7.62, 9.43], [-1.56, 10.76, 9.43], [3.11, 5.9, 9.55], [4.67, 4.76, 11.51], [-3.11, 9.22, 11.63], [3.11, 6.12, 11.62], [-1.56, 7.49, 11.74], [-3.11, 6.33, 13.67], [-1.56, 10.79, 13.8], [-1.56, 7.69, 13.8], [-3.11, 9.05, 13.94], [-1.56, 7.89, 15.86], [3.11, 6.15, 16.0], [-3.11, 9.25, 16.0], [-1.56, 10.61, 16.13], [-0.0, 9.46, 18.06], [-1.56, 7.71, 18.19], [-1.56, 10.81, 18.19], [3.11, 5.97, 18.33], [4.67, 4.8, 20.25], [-3.11, 9.27, 20.34], [3.11, 6.16, 20.39], [-1.55, 7.53, 20.58], [-0.03, 6.3, 22.44], [-1.52, 10.78, 22.58], [-1.59, 7.72, 22.61], [-3.09, 9.11, 22.59], [-1.76, 7.95, 24.83], [-3.28, 6.01, 24.64], [3.1, 3.24, 24.97], [-1.48, 10.75, 25.08], [1.55, 1.68, 7.16], [-0.0, 6.12, 7.12], [-0.01, 2.98, 7.28], [1.55, 4.36, 7.37], [-0.0, 3.2, 9.27], [-4.67, 7.62, 9.43], [1.55, 4.56, 9.43], [-0.0, 5.9, 9.55], [1.55, 4.76, 11.51], [-0.0, 3.03, 11.63], [-0.0, 6.12, 11.62], [-4.67, 7.49, 11.74], [0.0, 0.13, 13.67], [1.56, 4.59, 13.8], [-4.67, 7.69, 13.8], [0.0, 2.85, 13.94], [1.56, 1.7, 15.86], [0.0, 6.15, 16.0], [0.0, 3.05, 16.0], [1.56, 4.41, 16.13], [3.11, 3.26, 18.06], [-4.67, 7.71, 18.19], [1.56, 4.62, 18.19], [0.0, 5.97, 18.33], [1.55, 4.81, 20.24], [0.02, 3.05, 20.31], [-0.0, 6.16, 20.39], [-4.66, 7.51, 20.5], [-3.11, 6.3, 22.46], [1.56, 4.58, 22.51], [-4.64, 7.76, 22.54], [0.02, 2.88, 22.52], [1.66, 1.85, 24.59], [-6.09, 6.2, 24.66], [0.14, 3.11, 24.95], [1.5, 4.81, 25.43], [1.55, 7.88, 7.16], [-0.0, 12.32, 7.12], [-0.01, 9.18, 7.28], [1.55, 10.56, 7.37], [-0.0, 9.4, 9.27], [1.55, 7.62, 9.43], [1.55, 10.76, 9.43], [-0.0, 12.1, 9.55], [-4.67, 4.76, 11.51], [-0.0, 9.22, 11.63], [-0.0, 12.32, 11.62], [1.56, 7.49, 11.74], [-0.0, 6.33, 13.67], [1.56, 10.79, 13.8], [1.56, 7.69, 13.8], [0.0, 9.05, 13.94], [1.56, 7.89, 15.86], [0.0, 12.35, 16.0], [0.0, 9.25, 16.0], [1.56, 10.61, 16.13], [-3.11, 3.26, 18.06], [1.56, 7.71, 18.19], [1.56, 10.81, 18.19], [0.0, 12.17, 18.33], [-4.66, 4.79, 20.26], [-0.01, 9.26, 20.41], [0.01, 12.36, 20.38], [1.55, 7.54, 20.6], [3.12, 6.32, 22.45], [1.55, 10.7, 22.57], [1.53, 7.67, 22.64], [-0.02, 9.04, 22.79], [1.39, 7.65, 24.85], [-0.38, 6.01, 24.51], [-0.04, 9.14, 25.15], [1.63, 10.35, 25.12], [-1.56, 1.68, 7.16], [-3.11, 6.12, 7.12], [3.1, 9.18, 7.28], [-1.56, 4.36, 7.37], [-3.11, 3.2, 9.27], [4.66, 7.62, 9.43], [-1.56, 4.56, 9.43], [-3.11, 5.9, 9.55], [-1.56, 4.76, 11.51], [3.11, 9.22, 11.63], [-3.11, 6.12, 11.62], [4.67, 7.49, 11.74], [3.11, 6.33, 13.67], [-1.56, 4.59, 13.8], [4.67, 7.69, 13.8], [3.11, 9.05, 13.94], [-1.56, 1.7, 15.86], [-3.11, 6.15, 16.0], [3.11, 9.25, 16.0], [-1.56, 4.41, 16.13], [-0.0, 3.26, 18.06], [4.67, 7.71, 18.19], [-1.56, 4.62, 18.19], [-3.11, 5.97, 18.33], [-1.55, 4.8, 20.24], [3.11, 9.24, 20.39], [-3.11, 6.15, 20.39], [4.67, 7.52, 20.53], [0.05, 0.14, 22.45], [-1.58, 4.48, 22.45], [-1.52, 1.52, 22.58], [3.11, 9.02, 22.75], [-1.35, 1.68, 24.68], [3.2, 6.2, 24.61], [3.18, 8.98, 25.13], [-1.56, 4.24, 25.57], [-1.07, 7.07, 37.68], [-3.56, 5.83, 37.68], [-2.94, 7.69, 35.5], [-1.69, 5.21, 35.57], [-1.07, 7.07, 33.44], [-3.56, 5.83, 33.44], [-2.93, 7.7, 31.36], [-1.68, 5.22, 31.38], [-1.03, 7.03, 29.24], [-3.52, 5.87, 29.25], [-2.8, 7.78, 26.97], [-1.64, 5.21, 27.2], [2.66, 5.83, 37.68], [0.17, 4.59, 37.68], [0.8, 6.45, 35.5], [2.04, 3.97, 35.57], [2.67, 5.83, 33.44], [0.17, 4.59, 33.44], [0.8, 6.43, 31.36], [2.03, 3.97, 31.36], [2.61, 5.78, 29.15], [0.17, 4.6, 29.14], [0.95, 6.65, 26.73], [1.88, 3.95, 27.05], [-2.32, 3.35, 37.68], [1.42, 8.31, 37.68], [2.04, 10.17, 35.5], [3.29, 7.69, 35.57], [-2.31, 3.35, 33.44], [1.42, 8.31, 33.44], [2.06, 10.18, 31.39], [3.28, 7.69, 31.39], [-2.33, 3.4, 29.27], [1.46, 8.29, 29.3], [1.93, 10.23, 27.1], [3.26, 7.72, 27.42], [1.42, 2.12, 37.68], [5.15, 7.07, 37.68], [-0.45, 2.73, 35.5], [-5.42, 6.45, 35.57], [1.42, 2.11, 33.44], [5.15, 7.07, 33.44], [-0.45, 2.75, 31.36], [-5.43, 6.47, 31.38], [1.42, 2.16, 29.22], [5.11, 7.05, 29.3], [-0.63, 2.65, 27.11], [-5.4, 6.5, 27.51], [0.17, 10.79, 37.68], [-2.31, 9.55, 37.68], [4.53, 5.21, 35.5], [-0.45, 8.93, 35.57], [0.18, 10.79, 33.44], [-2.31, 9.55, 33.44], [4.51, 5.21, 31.36], [-0.44, 8.92, 31.35], [0.19, 10.83, 29.33], [-2.34, 9.55, 29.25], [4.61, 5.06, 27.02], [-0.38, 8.93, 27.59]], "relaxed_positions_A": [[-1.56, 7.88, 7.16], [3.11, 6.12, 7.12], [-3.12, 9.18, 7.28], [-1.56, 10.56, 7.37], [3.11, 3.2, 9.27], [-1.56, 7.62, 9.43], [-1.56, 10.76, 9.43], [3.11, 5.9, 9.55], [4.67, 4.76, 11.51], [-3.11, 9.22, 11.63], [3.11, 6.12, 11.62], [-1.56, 7.49, 11.74], [-3.11, 6.33, 13.67], [-1.56, 10.79, 13.8], [-1.56, 7.69, 13.8], [-3.11, 9.05, 13.94], [-1.56, 7.89, 15.86], [3.11, 6.15, 16.0], [-3.11, 9.25, 16.0], [-1.56, 10.61, 16.13], [0.0, 9.46, 18.06], [-1.56, 7.71, 18.19], [-1.56, 10.81, 18.19], [3.11, 5.97, 18.33], [4.66, 4.81, 20.25], [-3.11, 9.26, 20.36], [3.11, 6.16, 20.4], [-1.56, 7.51, 20.6], [-0.04, 6.29, 22.44], [-1.53, 10.76, 22.61], [-1.59, 7.71, 22.64], [-3.09, 9.08, 22.62], [-1.78, 7.94, 24.84], [-3.28, 5.98, 24.65], [3.06, 3.23, 24.97], [-1.5, 10.75, 25.13], [1.55, 1.68, 7.16], [-0.0, 6.12, 7.12], [-0.01, 2.98, 7.28], [1.55, 4.36, 7.37], [-0.0, 3.2, 9.27], [-4.67, 7.62, 9.43], [1.55, 4.56, 9.43], [-0.0, 5.9, 9.55], [1.55, 4.76, 11.51], [-0.0, 3.03, 11.63], [-0.0, 6.12, 11.62], [-4.67, 7.49, 11.74], [0.0, 0.13, 13.67], [1.56, 4.59, 13.8], [-4.67, 7.69, 13.8], [0.0, 2.85, 13.94], [1.56, 1.7, 15.86], [0.0, 6.15, 16.0], [0.0, 3.05, 16.0], [1.56, 4.41, 16.13], [3.11, 3.26, 18.06], [-4.67, 7.71, 18.19], [1.56, 4.62, 18.19], [0.0, 5.97, 18.33], [1.55, 4.82, 20.24], [0.01, 3.04, 20.32], [-0.01, 6.16, 20.4], [-4.66, 7.5, 20.51], [-3.12, 6.3, 22.46], [1.55, 4.55, 22.52], [-4.65, 7.75, 22.56], [0.0, 2.85, 22.54], [1.66, 1.82, 24.58], [-6.1, 6.17, 24.68], [0.15, 3.08, 24.99], [1.51, 4.86, 25.54], [1.55, 7.88, 7.16], [-0.0, 12.32, 7.12], [-0.01, 9.18, 7.28], [1.55, 10.56, 7.37], [-0.0, 9.4, 9.27], [1.55, 7.62, 9.43], [1.55, 10.76, 9.43], [-0.0, 12.1, 9.55], [-4.67, 4.76, 11.51], [-0.0, 9.22, 11.63], [-0.0, 12.32, 11.62], [1.56, 7.49, 11.74], [0.0, 6.33, 13.67], [1.56, 10.79, 13.8], [1.56, 7.69, 13.8], [0.0, 9.05, 13.94], [1.56, 7.89, 15.86], [0.0, 12.35, 16.0], [0.0, 9.25, 16.0], [1.56, 10.61, 16.13], [-3.11, 3.26, 18.06], [1.56, 7.71, 18.19], [1.56, 10.81, 18.19], [0.0, 12.17, 18.33], [-4.66, 4.8, 20.25], [-0.01, 9.26, 20.41], [0.0, 12.36, 20.39], [1.55, 7.52, 20.61], [3.11, 6.31, 22.45], [1.53, 10.67, 22.6], [1.52, 7.66, 22.66], [-0.03, 9.01, 22.78], [1.33, 7.63, 24.84], [-0.37, 5.95, 24.52], [-0.08, 9.13, 25.18], [1.62, 10.32, 25.16], [-1.56, 1.68, 7.16], [-3.11, 6.12, 7.12], [3.1, 9.18, 7.28], [-1.56, 4.36, 7.37], [-3.11, 3.2, 9.27], [4.66, 7.62, 9.43], [-1.56, 4.56, 9.43], [-3.11, 5.9, 9.55], [-1.56, 4.76, 11.51], [3.11, 9.22, 11.63], [-3.11, 6.12, 11.62], [4.67, 7.49, 11.74], [3.11, 6.33, 13.67], [-1.56, 4.59, 13.8], [4.67, 7.69, 13.8], [3.11, 9.05, 13.94], [-1.56, 1.7, 15.86], [-3.11, 6.15, 16.0], [3.11, 9.25, 16.0], [-1.56, 4.41, 16.13], [0.0, 3.26, 18.06], [4.67, 7.71, 18.19], [-1.56, 4.62, 18.19], [-3.11, 5.97, 18.33], [-1.55, 4.81, 20.24], [3.1, 9.24, 20.39], [-3.11, 6.15, 20.4], [4.66, 7.5, 20.54], [0.04, 0.14, 22.44], [-1.59, 4.46, 22.47], [-1.53, 1.51, 22.6], [3.09, 9.0, 22.76], [-1.36, 1.67, 24.66], [3.2, 6.19, 24.61], [3.18, 8.95, 25.16], [-1.54, 4.23, 25.64], [-1.05, 7.11, 37.72], [-3.54, 5.87, 37.72], [-2.92, 7.72, 35.54], [-1.67, 5.24, 35.61], [-1.05, 7.1, 33.48], [-3.54, 5.86, 33.48], [-2.92, 7.73, 31.43], [-1.67, 5.25, 31.4], [-1.02, 7.06, 29.3], [-3.5, 5.91, 29.3], [-2.75, 7.77, 26.95], [-1.62, 5.25, 27.23], [2.68, 5.87, 37.72], [0.19, 4.63, 37.72], [0.82, 6.48, 35.54], [2.06, 4.0, 35.61], [2.69, 5.86, 33.48], [0.19, 4.62, 33.48], [0.83, 6.46, 31.41], [2.06, 4.0, 31.38], [2.64, 5.78, 29.21], [0.18, 4.63, 29.2], [0.99, 6.66, 26.7], [1.9, 3.94, 27.1], [-2.3, 3.39, 37.72], [1.44, 8.34, 37.72], [2.06, 10.2, 35.54], [3.31, 7.72, 35.61], [-2.29, 3.38, 33.48], [1.44, 8.34, 33.48], [2.08, 10.21, 31.44], [3.31, 7.72, 31.41], [-2.31, 3.44, 29.32], [1.47, 8.31, 29.35], [1.95, 10.26, 27.14], [3.27, 7.74, 27.47], [1.44, 2.15, 37.72], [5.17, 7.1, 37.72], [-0.43, 2.76, 35.54], [-5.4, 6.48, 35.61], [1.44, 2.15, 33.48], [5.17, 7.1, 33.48], [-0.44, 2.78, 31.41], [-5.4, 6.5, 31.41], [1.44, 2.17, 29.27], [5.14, 7.09, 29.33], [-0.64, 2.7, 27.15], [-5.38, 6.55, 27.51], [0.19, 10.83, 37.72], [-2.29, 9.58, 37.72], [4.55, 5.24, 35.54], [-0.43, 8.96, 35.61], [0.2, 10.82, 33.48], [-2.29, 9.58, 33.48], [4.54, 5.24, 31.41], [-0.43, 8.95, 31.37], [0.22, 10.86, 29.36], [-2.33, 9.56, 29.28], [4.62, 5.1, 27.06], [-0.36, 8.95, 27.63]], "largest_force_eV_per_A": 0.047}, "run_times": ["structure search with the learned potential PET-MAD and D3 (204 atoms): 311 s on 16 vCPUs (AMD EPYC).", "r²SCAN+rVV10 potentials and edges of a bulk crystal in our DFT code (4 atoms): 4 s on 16 vCPUs (AMD EPYC).", "HSE06 band edges of a bulk crystal in our DFT code (4 atoms): 7 s on 16 vCPUs (AMD EPYC).", "r²SCAN+rVV10 relaxation of a slab in our DFT code, 5 runs (60 to 204 atoms): 21 to 805 s each on 16 vCPUs (Intel Xeon).", "r²SCAN+rVV10 single point of a slab in our DFT code, 5 runs (60 to 204 atoms): 34 to 1,150 s each on 16 vCPUs (Intel Xeon)."]}